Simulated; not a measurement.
{"material": "A monolayer of Ga₂S₃, of α-In₂Se₃'s type, in a vertical field", "series": ["A monolayer of Ga₂S₃, of α-In₂Se₃'s type: the vertical field changes"], "method": "Plane-wave PAW DFT in VASP, for free-standing layers, in r²SCAN+rVV10, PBEsol and LDA at 600 eV and 9×9 k-points. Each method's structures were relaxed with no field or carriers, and their atoms are held, so only the electrons respond. A uniform field is applied across the layers, with a dipole correction. The stated field is the one in the vacuum, which is D/ε₀, and is positive upward. HSE06 gives single points on the r²SCAN+rVV10 structures, at 350 eV and 9×9 k-points. Levels are generalised Kohn–Sham ones, on the mesh and the lines of symmetry, or for HSE06 on its mesh and at the main method's edges and valleys. There is no spin or spin–orbit coupling. Each layer's type of structure is assumed, and it may never have been made in that form. The FFT grids are set by hand, so that compared runs share them, and VASP warns wherever one is under its accurate size.", "definitions": "The cell is hexagonal, with 5 atoms. In the polar form the planes are stacked as AbBcA from the bottom, so that the lower metal is fourfold and the upper one sixfold, and reversal swaps those. The polar shift is the middle anion's height over the metals' mean. A metal counts as sixfold if its second distance to that anion is under 1.38 times its first, unless both metals' are over 1.3 times and they have slid over 0.3 of the lattice constant from the stacking AbCaB. The top of the reversal is the highest point of the path by which every cell reverses at once, with the lattice held and with no field or carriers. Its mirror image is then as high, and a path through a symmetric midway form crosses both. The opposite polarity is the polar form's mirror image, and so has these gaps and energies, and the opposite steps, at the opposite fields. The potential's step is the electrostatic potential in the vacuum above less that below, and so is positive where the dipole points up. Here the applied field's own drop is taken out, so the step has the layers' own dipole and the induced one. The screened thickness is the step's slope against the field, which for a uniform slab is its thickness times 1 − 1/ε. A gap is null where it wasn't calculated, or where the vacuum's own levels come near the conduction edge. Each list runs over the stated points.", "known_errors": ["The response to a field wasn't checked against measurements.", "With the atoms held, the lattice's own response is missing.", "Band edges and gaps weren't checked against measurements. These methods' gaps, HSE06's included, are usually under a free layer's quasiparticle gap."], "fields_V_per_nm": [-2, -1, -0.4, 0, 0.4, 1, 2], "polar form": {"potential's_step_mV": {"r²SCAN+rVV10": [-3070.0, -2333.2, -1891.1, -1596.5, -1302.2, -858.8, -120.8], "PBEsol": [-2973.1, -2225.8, -1777.3, -1478.1, -1178.9, -730.0, 18.7], "LDA": [-3010.6, -2263.0, -1814.4, -1515.0, -1215.6, -766.5, -17.5], "HSE06": [-3123.9, null, null, -1662.9, null, null, -200.0]}, "screened_thickness_A": {"r²SCAN+rVV10": 7.37, "PBEsol": 7.48, "LDA": 7.48, "HSE06": 7.31}, "gap_eV": {"r²SCAN+rVV10": [2.204, 2.193, 2.185, 2.18, 2.174, 2.165, 2.148], "PBEsol": [1.784, 1.773, 1.764, 1.75, 1.737, 1.717, 1.683], "LDA": [1.71, 1.699, 1.692, 1.687, 1.682, 1.673, 1.658], "HSE06": [2.787, null, null, 2.755, null, null, 2.696]}}, "energies_meV_per_cell": {"the top of the reversal over the polar form": {"r²SCAN+rVV10": [108.61, 100.48, 95.59, 92.32, 89.05, 84.13, 75.91], "PBEsol": [138.1, 129.01, 123.55, 119.91, 116.27, 110.81, 101.71], "LDA": [146.35, 137.06, 131.53, 127.86, 124.2, 118.74, 109.71]}, "the mirror image of the reversal's top over the polar form": {"r²SCAN+rVV10": [115.38, 103.86, 96.94, 92.32, 87.69, 80.75, 69.15], "PBEsol": [138.1, 129.01, 123.55, 119.91, 116.27, 110.81, 101.71], "LDA": [146.35, 137.06, 131.53, 127.86, 124.2, 118.74, 109.71]}}, "r²SCAN+rVV10_structure_of_the_polar_form": {"cell_A": [[3.1116, -1.7965, 0.0], [3.1116, 1.7965, 0.0], [0.0, 0.0, 20.0]], "fractional_positions": {"S": "0.0000 0.0000 0.3523; 0.3333 0.3333 0.5140; 0.0000 0.0000 0.6477", "Ga": "0.3333 0.3333 0.4045; 0.6667 0.6667 0.5912"}}, "run_times": ["r²SCAN+rVV10 relaxation in VASP, 3 runs (5 atoms): 254 to 528 s each on 8 vCPUs (AMD EPYC, Intel Xeon).", "r²SCAN+rVV10 relaxation in VASP, 4 runs (5 atoms): 546 to 958 s each on 16 vCPUs (AMD EPYC, Intel Xeon).", "r²SCAN+rVV10 elastic band in VASP (5 atoms): 1,609 s on 32 vCPUs (AMD EPYC).", "r²SCAN+rVV10 single point and bands in a field in VASP, 6 runs (5 atoms): 131 to 1,159 s each on 16 vCPUs (AMD EPYC, Intel Xeon).", "r²SCAN+rVV10 single point and bands in VASP (5 atoms): 938 s on 16 vCPUs (AMD EPYC).", "r²SCAN+rVV10 single point and bands in a field in VASP, 6 runs (5 atoms): 128 to 203 s each on 32 vCPUs (AMD EPYC, Intel Xeon).", "r²SCAN+rVV10 single point and bands in VASP (5 atoms): 172 s on 32 vCPUs (Intel Xeon).", "PBEsol relaxation in VASP, 6 runs (5 atoms): 59 to 615 s each on 8 vCPUs (AMD EPYC).", "PBEsol elastic band in VASP (5 atoms): 847 s on 32 vCPUs (Intel Xeon).", "PBEsol single point and bands in a field in VASP, 6 runs (5 atoms): 97 to 165 s each on 8 vCPUs (AMD EPYC).", "PBEsol single point and bands in VASP (5 atoms): 59 s on 8 vCPUs (AMD EPYC).", "PBEsol single point and bands in a field in VASP, 6 runs (5 atoms): 68 to 118 s each on 16 vCPUs (AMD EPYC).", "PBEsol single point and bands in VASP (5 atoms): 51 s on 16 vCPUs (AMD EPYC).", "LDA relaxation in VASP, 6 runs (5 atoms): 70 to 420 s each on 8 vCPUs (AMD EPYC, Intel Xeon).", "LDA elastic band in VASP (5 atoms): 296 s on 32 vCPUs (AMD EPYC).", "LDA single point and bands in a field in VASP, 6 runs (5 atoms): 104 to 187 s each on 8 vCPUs (AMD EPYC).", "LDA single point and bands in VASP (5 atoms): 166 s on 8 vCPUs (AMD EPYC).", "LDA single point and bands in a field in VASP, 6 runs (5 atoms): 57 to 137 s each on 16 vCPUs (AMD EPYC, Intel Xeon).", "LDA single point and bands in VASP (5 atoms): 73 s on 16 vCPUs (AMD EPYC).", "HSE06 single point in VASP, 3 runs (5 atoms): 751 to 1,320 s each on 32 vCPUs (AMD EPYC)."]}